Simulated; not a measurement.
{"material": "amorphous Si₆₁Al₃₄Sc₅ oxynitride with 28% N", "family": "silicate, aluminate and oxynitride glasses", "design": {"Al": 34, "Mg": 0, "Sr": 0, "La": 0, "Y": 0, "Sc": 5, "Ta": 0, "Ti": 0, "nitrogen": 28}, "nominal_atomic_percent": {"Si": 23.61, "Al": 13.16, "Sc": 1.94, "O": 44.13, "N": 17.16}, "method": "One small cell of this glass, which a learned potential quenched from the melt. r²SCAN in the DFT code relaxed the atoms without spin, in a cell whose volume the potential had set, and HSE06 was run on the result. A gap lies between a cell's highest filled and lowest empty levels at Γ, so tail and defect states count. The formation energy is from the elements' crystals and O₂ and N₂ molecules, with no correction. The quench is many orders of magnitude faster than any real melt's, and the glass has no hydrogen or pores, so a deposited film may be denser or lighter. This composition may crystallise, unmix or lose nitrogen when it is really melted.", "check_against_measurements": "None of these values has been checked against measurements.", "atoms_in_the_cell": {"Al": 11, "N": 13, "O": 36, "Sc": 2, "Si": 18}, "shows_crystalline_order": false, "formation_energy_ev_per_atom": -2.466, "r2scan_gap_ev": 3.958, "hse06_gap_ev": 5.092, "relaxation": {"converged": true, "steps": 15, "energy_change_ev": -0.192, "largest_force_left_ev_per_angstrom": 0.056}, "structure_from_the_learned_potential": {"cubic_cell_side_angstrom": 9.967, "positions_angstrom": {"Al": [[9.142, 4.501, 9.41], [5.573, 4.265, 2.942], [8.291, 8.668, 2.98], [2.384, 0.76, 6.357], [1.936, 5.08, 0.961], [0.933, 3.502, 3.724], [2.554, 9.364, 3.998], [2.625, 8.471, 8.523], [6.046, 5.937, 0.28], [4.848, 0.689, 8.192], [0.309, 2.167, 0.51]], "N": [[3.472, 8.116, 3.067], [9.795, 2.409, 2.509], [0.313, 0.352, 0.213], [0.85, 8.575, 7.95], [9.884, 6.845, 5.716], [8.919, 5.045, 7.68], [1.666, 4.915, 7.091], [5.263, 7.542, 0.827], [6.841, 5.731, 5.793], [5.951, 0.387, 6.731], [1.43, 9.368, 5.439], [2.814, 8.939, 0.374], [5.163, 8.1, 5.24]], "O": [[4.738, 2.536, 2.527], [8.602, 3.179, 0.512], [9.084, 7.941, 9.804], [3.013, 6.467, 5.192], [7.166, 1.804, 2.175], [5.077, 5.88, 3.545], [7.586, 7.714, 4.277], [7.622, 4.289, 2.908], [2.224, 2.254, 7.282], [7.862, 5.754, 0.53], [6.624, 3.655, 7.077], [5.597, 3.506, 4.558], [9.192, 7.135, 2.436], [0.474, 3.224, 9.007], [7.333, 8.072, 6.939], [6.313, 5.838, 8.53], [3.681, 0.471, 5.038], [3.339, 9.894, 7.703], [1.841, 4.301, 2.501], [9.912, 4.447, 4.927], [5.357, 4.563, 1.154], [0.293, 5.589, 0.442], [2.676, 4.151, 9.499], [7.427, 9.042, 1.552], [1.228, 1.921, 4.543], [2.892, 6.423, 1.012], [4.285, 4.744, 6.598], [2.206, 1.827, 0.818], [5.994, 0.434, 3.971], [9.15, 9.953, 3.717], [3.267, 7.017, 7.797], [6.116, 9.49, 9.088], [4.809, 2.08, 9.114], [5.158, 0.248, 1.454], [1.577, 0.155, 2.652], [8.501, 0.029, 8.168]], "Sc": [[4.046, 2.954, 0.591], [8.571, 5.88, 4.141]], "Si": [[6.666, 7.418, 5.602], [7.254, 5.15, 7.44], [8.22, 2.991, 2.104], [5.721, 1.252, 2.607], [6.042, 9.015, 0.759], [5.221, 9.849, 5.288], [1.861, 3.558, 8.148], [3.089, 5.844, 6.713], [9.687, 9.245, 9.029], [0.337, 1.042, 3.458], [3.633, 7.765, 1.376], [0.642, 8.214, 6.313], [7.062, 9.492, 7.662], [5.689, 4.314, 5.898], [9.107, 6.729, 0.858], [0.137, 5.314, 6.434], [4.191, 7.059, 4.186], [1.857, 0.218, 0.93]]}}, "structure_relaxed_by_dft": {"cubic_cell_side_angstrom": 9.967, "positions_angstrom": {"Al": [[9.133, 4.478, 9.415], [5.058, 4.222, 2.946], [8.304, 8.687, 2.966], [2.385, 0.746, 6.41], [1.951, 5.067, 0.991], [0.894, 3.511, 3.714], [2.538, 9.407, 4.005], [2.678, 8.433, 8.544], [6.02, 5.91, 0.306], [4.88, 0.683, 8.157], [0.274, 2.121, 0.48]], "N": [[3.425, 8.144, 3.084], [9.844, 2.368, 2.441], [0.295, 0.301, 0.216], [0.906, 8.552, 7.971], [9.923, 6.847, 5.763], [8.891, 5.02, 7.687], [1.684, 4.928, 7.153], [5.299, 7.566, 0.884], [6.843, 5.729, 5.777], [5.984, 0.387, 6.701], [1.428, 9.388, 5.456], [2.834, 8.924, 0.395], [5.159, 8.098, 5.215]], "O": [[4.51, 2.477, 2.533], [8.564, 3.142, 0.482], [9.087, 7.869, 9.771], [2.902, 6.612, 5.3], [7.068, 2.075, 2.301], [4.788, 5.819, 3.609], [7.601, 7.712, 4.259], [8.149, 4.45, 2.907], [2.26, 2.252, 7.323], [7.839, 5.751, 0.541], [6.586, 3.634, 6.972], [5.666, 3.526, 4.439], [9.248, 7.198, 2.416], [0.475, 3.211, 9.008], [7.315, 8.038, 6.928], [6.272, 5.703, 8.553], [3.68, 0.482, 5.068], [3.375, 9.861, 7.707], [1.901, 4.298, 2.547], [0.008, 4.456, 4.992], [5.292, 4.534, 1.202], [0.289, 5.548, 0.473], [2.698, 4.121, 9.527], [7.476, 9.106, 1.524], [1.187, 1.933, 4.536], [2.948, 6.389, 1.038], [4.288, 4.782, 6.453], [2.201, 1.79, 0.741], [5.947, 0.433, 3.923], [9.145, 0.013, 3.712], [3.361, 6.969, 7.881], [6.125, 9.474, 9.065], [4.868, 2.113, 9.021], [5.231, 0.354, 1.387], [1.588, 0.174, 2.643], [8.523, 9.937, 8.153]], "Sc": [[4.037, 2.864, 0.509], [8.689, 5.916, 4.138]], "Si": [[6.66, 7.406, 5.574], [7.227, 5.101, 7.417], [8.3, 3.068, 2.115], [5.678, 1.339, 2.619], [6.077, 9.05, 0.762], [5.219, 9.845, 5.272], [1.871, 3.553, 8.179], [3.106, 5.86, 6.748], [9.701, 9.183, 9.028], [0.341, 1.049, 3.438], [3.645, 7.762, 1.405], [0.68, 8.217, 6.333], [7.073, 9.463, 7.638], [5.709, 4.335, 5.788], [9.102, 6.696, 0.872], [0.15, 5.305, 6.483], [4.076, 7.099, 4.245], [1.846, 0.196, 0.916]]}}, "run_times": ["a learned potential's quench at 7 K/ps in LAMMPS, 4 melts to a run, 4 runs (398 to 403 atoms): 3,264 to 3,961 s each on 4 vCPUs (AMD EPYC, Intel Xeon).", "a learned potential's quench of 6 small cells in LAMMPS (80 atoms): 197 s on 4 vCPUs (AMD EPYC).", "r²SCAN relaxation, 6 runs (80 to 83 atoms): 27 to 79 s each on 16 vCPUs (Intel Xeon).", "r²SCAN single point, 6 runs (80 to 83 atoms): 7 to 20 s each on 16 vCPUs (Intel Xeon).", "HSE06 single point, 6 runs (80 to 83 atoms): 22 to 34 s each on 16 vCPUs (Intel Xeon)."]}